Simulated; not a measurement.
{"formula": "Y3NbO7", "space_group": "P-1", "property": "infrared spectrum", "method": {"name": "r²SCAN, from the harmonic vibrations at Γ and the Born charges", "program": "dft", "known_error": "In our tests of r²SCAN on 200 measured infrared and Raman lines of 41 crystals, half of the frequencies were within 1.6% and nine in ten within 7%, soft ones worst, but no intensity was compared with a measurement."}, "notes": ["By symmetry, the optical modes are 30Ag, seen in Raman spectra alone; and 33Au, seen in infrared spectra alone.", "Only a few kinds of bond are examined in naming a mode's motion, so it may also stretch others.", "The lines are at their harmonic, transverse frequencies. Stability away from Γ wasn't calculated. Intensities are areas, averaged over directions and for a mole of the formula as it's written. A relative one has the largest as 100, and is null where symmetry forbids the line. Only the main shares of the kinetic energy are given.", "The remaining notes are on the crystal's structure and ground state.", "In a wide-gap oxide of Ti, V, Nb, Ta, Mo or W, the gap in r²SCAN is typically 0 to 15% below the measured edge of absorption, by our tests."], "caution": "Some of these results are doubtful; see the notes after them.", "values": {"infrared_active_lines": 33, "strongest_line_cm-1": 388, "its_intensity_km_per_mol": 1124, "total_intensity_km_per_mol": 13836, "highest_polar_longitudinal_frequency_cm-1": 752, "lines": [{"frequency_cm-1": 70, "symmetry": "Au", "relative_intensity": 8, "raman_active": false, "kinetic_energy": "Nb 56%, Y 32%"}, {"frequency_cm-1": 78, "symmetry": "Au", "relative_intensity": 24, "raman_active": false, "kinetic_energy": "Y 49%, O 31%, Nb 20%"}, {"frequency_cm-1": 103, "symmetry": "Au", "relative_intensity": 30, "raman_active": false, "kinetic_energy": "Y 52%, Nb 30%, O 19%"}, {"frequency_cm-1": 113, "symmetry": "Ag", "relative_intensity": null, "raman_active": true, "kinetic_energy": "Y 65%, O 35%"}, {"frequency_cm-1": 124, "symmetry": "Ag", "relative_intensity": null, "raman_active": true, "kinetic_energy": "Y 88%"}, {"frequency_cm-1": 127, "symmetry": "Au", "relative_intensity": 21, "raman_active": false, "kinetic_energy": "Y 65%, O 19%, Nb 15%"}, {"frequency_cm-1": 129, "symmetry": "Ag", "relative_intensity": null, "raman_active": true, "kinetic_energy": "O 56%, Y 44%"}, {"frequency_cm-1": 135, "symmetry": "Au", "relative_intensity": 2, "raman_active": false, "kinetic_energy": "Y 82%"}, {"frequency_cm-1": 144, "symmetry": "Au", "relative_intensity": 46, "raman_active": false, "kinetic_energy": "O 50%, Y 28%, Nb 22%"}, {"frequency_cm-1": 157, "symmetry": "Ag", "relative_intensity": null, "raman_active": true, "kinetic_energy": "Y 96%"}, {"frequency_cm-1": 161, "symmetry": "Au", "relative_intensity": 44, "raman_active": false, "kinetic_energy": "Y 42%, O 32%, Nb 26%"}, {"frequency_cm-1": 166, "symmetry": "Ag", "relative_intensity": null, "raman_active": true, "kinetic_energy": "Y 93%"}, {"frequency_cm-1": 170, "symmetry": "Ag", "relative_intensity": null, "raman_active": true, "kinetic_energy": "Y 93%"}, {"frequency_cm-1": 173, "symmetry": "Au", "relative_intensity": 23, "raman_active": false, "kinetic_energy": "Y 47%, Nb 27%, O 25%"}, {"frequency_cm-1": 188, "symmetry": "Ag", "relative_intensity": null, "raman_active": true, "kinetic_energy": "Y 89%"}, {"frequency_cm-1": 192, "symmetry": "Au", "relative_intensity": 43, "raman_active": false, "kinetic_energy": "O 41%, Nb 38%, Y 21%"}, {"frequency_cm-1": 208, "symmetry": "Au", "relative_intensity": 43, "raman_active": false, "kinetic_energy": "O 48%, Y 35%, Nb 17%"}, {"frequency_cm-1": 221, "symmetry": "Ag", "relative_intensity": null, "raman_active": true, "kinetic_energy": "Y 58%, O 42%"}, {"frequency_cm-1": 223, "symmetry": "Au", "relative_intensity": 19, "raman_active": false, "kinetic_energy": "Y 50%, O 36%"}, {"frequency_cm-1": 232, "symmetry": "Ag", "relative_intensity": null, "raman_active": true, "kinetic_energy": "Y 88%"}, {"frequency_cm-1": 235, "symmetry": "Au", "relative_intensity": 38, "raman_active": false, "kinetic_energy": "Y 46%, O 36%, Nb 19%"}, {"frequency_cm-1": 243, "symmetry": "Au", "relative_intensity": 78, "raman_active": false, "kinetic_energy": "O 52%, Y 31%, Nb 17%"}, {"frequency_cm-1": 249, "symmetry": "Ag", "relative_intensity": null, "raman_active": true, "kinetic_energy": "O 62%, Y 38%"}, {"frequency_cm-1": 255, "symmetry": "Au", "relative_intensity": 55, "raman_active": false, "kinetic_energy": "O 53%, Y 33%"}, {"frequency_cm-1": 265, "symmetry": "Ag", "relative_intensity": null, "raman_active": true, "kinetic_energy": "Y 54%, O 46%"}, {"frequency_cm-1": 278, "symmetry": "Ag", "relative_intensity": null, "raman_active": true, "kinetic_energy": "O 71%, Y 29%"}, {"frequency_cm-1": 278, "symmetry": "Au", "relative_intensity": 26, "raman_active": false, "kinetic_energy": "O 69%, Nb 20%"}, {"frequency_cm-1": 283, "symmetry": "Au", "relative_intensity": 98, "raman_active": false, "kinetic_energy": "O 75%, Y 16%"}, {"frequency_cm-1": 294, "symmetry": "Ag", "relative_intensity": null, "raman_active": true, "kinetic_energy": "O 85%, Y 15%"}, {"frequency_cm-1": 301, "symmetry": "Ag", "relative_intensity": null, "raman_active": true, "kinetic_energy": "O 89%"}, {"frequency_cm-1": 301, "symmetry": "Au", "relative_intensity": 47, "raman_active": false, "kinetic_energy": "O 71%, Nb 17%"}, {"frequency_cm-1": 316, "symmetry": "Au", "relative_intensity": 38, "raman_active": false, "kinetic_energy": "O 77%"}, {"frequency_cm-1": 328, "symmetry": "Au", "relative_intensity": 50, "raman_active": false, "kinetic_energy": "O 49%, Nb 44%"}, {"frequency_cm-1": 342, "symmetry": "Ag", "relative_intensity": null, "raman_active": true, "kinetic_energy": "O 92%"}, {"frequency_cm-1": 345, "symmetry": "Au", "relative_intensity": 44, "raman_active": false, "kinetic_energy": "O 91%"}, {"frequency_cm-1": 347, "symmetry": "Au", "relative_intensity": 38, "raman_active": false, "kinetic_energy": "O 80%"}, {"frequency_cm-1": 362, "symmetry": "Ag", "relative_intensity": null, "raman_active": true, "kinetic_energy": "O 92%"}, {"frequency_cm-1": 363, "symmetry": "Au", "relative_intensity": 19, "raman_active": false, "kinetic_energy": "O 89%"}, {"frequency_cm-1": 364, "symmetry": "Au", "relative_intensity": 38, "raman_active": false, "kinetic_energy": "O 82%"}, {"frequency_cm-1": 378, "symmetry": "Ag", "relative_intensity": null, "raman_active": true, "kinetic_energy": "O 97%"}, {"frequency_cm-1": 383, "symmetry": "Ag", "relative_intensity": null, "raman_active": true, "kinetic_energy": "O 97%"}, {"frequency_cm-1": 388, "symmetry": "Au", "relative_intensity": 100, "raman_active": false, "kinetic_energy": "O 69%, Nb 17%"}, {"frequency_cm-1": 389, "symmetry": "Ag", "relative_intensity": null, "raman_active": true, "kinetic_energy": "O 98%"}, {"frequency_cm-1": 422, "symmetry": "Au", "relative_intensity": 13, "raman_active": false, "kinetic_energy": "O 73%, Nb 22%"}, {"frequency_cm-1": 423, "symmetry": "Ag", "relative_intensity": null, "raman_active": true, "kinetic_energy": "O 99%"}, {"frequency_cm-1": 443, "symmetry": "Ag", "relative_intensity": null, "raman_active": true, "kinetic_energy": "O 97%"}, {"frequency_cm-1": 453, "symmetry": "Ag", "relative_intensity": null, "raman_active": true, "kinetic_energy": "O 99%"}, {"frequency_cm-1": 462, "symmetry": "Au", "relative_intensity": 53, "raman_active": false, "kinetic_energy": "O 92%"}, {"frequency_cm-1": 471, "symmetry": "Au", "relative_intensity": 31, "raman_active": false, "kinetic_energy": "O 80%, Nb 17%", "motion": "stretches Nb–O"}, {"frequency_cm-1": 478, "symmetry": "Ag", "relative_intensity": null, "raman_active": true, "kinetic_energy": "O 98%"}, {"frequency_cm-1": 508, "symmetry": "Ag", "relative_intensity": null, "raman_active": true, "kinetic_energy": "O 99%", "motion": "stretches Nb–O"}, {"frequency_cm-1": 508, "symmetry": "Au", "relative_intensity": 6, "raman_active": false, "kinetic_energy": "O 88%"}, {"frequency_cm-1": 521, "symmetry": "Au", "relative_intensity": 30, "raman_active": false, "kinetic_energy": "O 94%", "motion": "stretches Nb–O"}, {"frequency_cm-1": 538, "symmetry": "Ag", "relative_intensity": null, "raman_active": true, "kinetic_energy": "O 98%"}, {"frequency_cm-1": 558, "symmetry": "Au", "relative_intensity": 18, "raman_active": false, "kinetic_energy": "O 94%"}, {"frequency_cm-1": 562, "symmetry": "Au", "relative_intensity": 31, "raman_active": false, "kinetic_energy": "O 93%", "motion": "stretches Nb–O"}, {"frequency_cm-1": 580, "symmetry": "Ag", "relative_intensity": null, "raman_active": true, "kinetic_energy": "O 98%"}, {"frequency_cm-1": 619, "symmetry": "Au", "relative_intensity": 51, "raman_active": false, "kinetic_energy": "O 98%", "motion": "stretches Nb–O"}, {"frequency_cm-1": 630, "symmetry": "Au", "relative_intensity": 25, "raman_active": false, "kinetic_energy": "O 96%"}, {"frequency_cm-1": 644, "symmetry": "Ag", "relative_intensity": null, "raman_active": true, "kinetic_energy": "O 100%", "motion": "stretches Nb–O"}, {"frequency_cm-1": 649, "symmetry": "Ag", "relative_intensity": null, "raman_active": true, "kinetic_energy": "O 99%", "motion": "stretches Nb–O"}, {"frequency_cm-1": 750, "symmetry": "Ag", "relative_intensity": null, "raman_active": true, "kinetic_energy": "O 100%", "motion": "stretches Nb–O"}, {"frequency_cm-1": 867, "symmetry": "Ag", "relative_intensity": null, "raman_active": true, "kinetic_energy": "O 100%", "motion": "stretches Nb–O"}]}, "structure": {"cell": {"a": 6.328, "b": 6.446, "c": 7.542, "alpha": 73.21, "beta": 89.73, "gamma": 82.41}, "sites": [["Y", "2i", 0.2639, 0.4577, 0.3912], ["Y", "2i", 0.2634, 0.4631, 0.8838], ["Y", "2i", 0.4546, 0.993, 0.2499], ["Nb", "1a", 0, 0, 0], ["Nb", "1b", 0, 0, 0.5], ["O", "2i", 0.0745, 0.6672, 0.6053], ["O", "2i", 0.0785, 0.6774, 0.0528], ["O", "2i", 0.0877, 0.9574, 0.2617], ["O", "2i", 0.2904, 0.0683, 0.5174], ["O", "2i", 0.2914, 0.0711, 0.9494], ["O", "2i", 0.4427, 0.3476, 0.1649], ["O", "2i", 0.4602, 0.3608, 0.6594]], "relaxed_in": "r²SCAN", "starting_structure": "a guess, made by putting other elements into another crystal's structure, and relaxing or resizing it with learned potentials"}, "ground_state": {"method": "r²SCAN", "program": "dft", "energy_above_hull_meV_per_atom": 7, "magnetic_order": "none"}, "notes_on_the_results": {"notes": ["The second strongest line, at 283 cm⁻¹, is 98% as strong as the strongest, so a small error could make them change places.", "The Born charges, as means over directions and each element's atoms, are 3.90 for Y, 7.14 for Nb and −2.69 for O. A line's dipole needn't follow from the mean Born charges, since their principal values run from −5.66 to −1.32 for O."]}, "run_times": {"this_property": ["r²SCAN DFPT Γ-point phonons, permittivity and Born charges with their ground state (22 atoms, 36 k-points, further k-points of its own for the field's response): 71 s on 16 vCPUs (AMD EPYC)."]}}